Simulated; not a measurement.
{"property": "nucleation of a metal on a surface: a small cluster, flat against heaped", "metal": "Ni", "atoms": 4, "substrate": "hydroxylated α-Al₂O₃(0001), with 15.3 bridging OH per nm²", "series": ["Ni clusters on hydroxylated α-Al₂O₃(0001), with 15.3 bridging OH per nm², by the number of atoms", "Clusters of 4 atoms on hydroxylated α-Al₂O₃(0001), with 15.3 bridging OH per nm², by the metal", "Clusters of 4 Ni atoms, by the substrate"], "slab": "The slab was cut from the bulk crystal, with 4 Al–O₃–Al layers, of which the lowest is held. Each outer Al was replaced by three H. Its back is bare and relaxed. Its cell has 154 atoms.", "method": "Plane-wave PAW DFT, with a dipole correction, a 2×2 k-mesh and 0.03 eV of Gaussian smearing, from which the energies are extrapolated to none. r²SCAN+rVV10 (cutoff 570 eV) chose the structures. PBEsol (510 eV) and rev-vdW-DF2 (510 eV) relaxed those again wherever they give a value, with no wider search. All are on r²SCAN+rVV10's lattice. HSE06+D3(BJ) (510 eV) gives single points on r²SCAN+rVV10's structures. In the DFT code each final energy had a search for lower electronic states with collinear spins, which doesn't try every magnetic order. There is no spin–orbit, zero-point or thermal term, and no vibrations were calculated. The free atom is in each method's lowest state, which needn't be the real atom's.", "search": "The learned potentials PET-MAD-S v1.6.0 and PET-OMat-S v1.0.0 (with D3) and a third one relaxed 562 random, grown and altered starts, some of them as deep as the lone adatom, and any that split or came within 4.3 Å of its periodic image was dropped. r²SCAN+rVV10 at 450 eV on a 1×1 k-mesh shifted off Γ began to relax 27 of their low structures, and went on with 8, of which 2 had the full settings. A potential also chose some of the relaxations' steps, but every structure here ends on DFT's own forces (at most 0.06 eV/Å, or 0.08 in the other relaxed methods). PBEsol's values for the lone adatom are from another structure, which another search had chosen, and which is 0.14 eV lower in that method. rev-vdW-DF2's values for the lone adatom are from another structure, which another search had chosen, and which is 0.21 eV lower in that method. The lone adatom was relaxed from a structure that another search had found.", "definitions": "A cluster is heaped if an atom sits on top of others, or stands over 1.2 Å above one and clearly further from the slab, so an upright one counts. Any other is called flat, and can be tilted, puckered or even three-dimensional. Either may be a saddle. One under which a bond of the slab has parted counts apart, as reacted. Reactions, alloying and defects weren't searched for. But for their difference, the energies are of the lower of flat and heaped, and a positive binding is a gain.", "known_errors": "This method missed our own marks against measurements. In r²SCAN+rVV10, dimers' binding on metals had a median error of 47% (0.09 eV; always guessing the measured median gives 34%), too strong in 6 of 14, with the right sign in 10 of 11 changes over 0.1 eV. Lone atoms' binding, nearly all on metals, had a median error of 26% (0.53 eV; always guessing the measured median gives 15%), too strong in 21 of 26, with the right sign in 48 of 62 changes over 0.1 eV. Whether the flat cluster of six is the lower gave the observed wetting in 50 of 59 pairs, and wrongly said 'wets' in 9 and 'does not wet' in 0, while guessing that metals alone are wetted gets 50. No nitride, silica or passivated face was among these. A search of twice the effort from another seed, on 25 random pairs of this sort, ended over 0.1 eV lower for 8 of 129 structures and as much higher for 1 (by at most 1.2 eV, or 11% of that one's binding against free atoms). It found 6 forms that the first hadn't, and missed 3. With a denser mesh (and a metal one layer thicker) or a wider sheet, the binding per atom of 12 clusters of four against free atoms moved by at most 0.09 eV (2%). Heaped less flat moved by at most 0.11 eV (10% of its mean size), but for one case whose new search missed the lowest heap, by 2.0 eV.", "doubts": ["Some of these results are doubtful; see the notes after them."], "note": "Its flat form's atoms differ in height by 1.0 Å, so that form isn't a level layer.", "energies_eV": {"heaped less flat, for the whole cluster (positive if flat is lower)": {"r²SCAN+rVV10": -0.57, "HSE06+D3(BJ)": -0.1}, "binding per atom, against lone adatoms": {"r²SCAN+rVV10": 1.23, "PBEsol": 1.54, "rev-vdW-DF2": 1.36, "HSE06+D3(BJ)": 0.8}, "binding of the last atom, against a lone adatom": {"r²SCAN+rVV10": 2.25, "PBEsol": 2.43, "rev-vdW-DF2": 2.18}, "energy per atom over the bulk metal": {"r²SCAN+rVV10": 2.3, "PBEsol": 2.43, "rev-vdW-DF2": 2.21}, "binding per atom, against free atoms": {"r²SCAN+rVV10": 2.55, "PBEsol": 3.03, "rev-vdW-DF2": 2.67, "HSE06+D3(BJ)": 1.9}, "binding against two clusters, of 2 and 2 atoms": {"r²SCAN+rVV10": 1.98, "PBEsol": 2.51, "rev-vdW-DF2": 2.28, "HSE06+D3(BJ)": 0.92}}, "agreement_on_the_sign": {"heaped less flat, for the whole cluster (positive if flat is lower)": "all 2 methods agree", "binding per atom, against lone adatoms": "all 4 methods agree"}, "changes_of_form": ["In PBEsol the flat cluster became heaped.", "In rev-vdW-DF2 the flat cluster became heaped."], "structures_in_r²SCAN+rVV10": {"surface_cell_ang": [[12.58, 0.0], [-6.29, 10.89]], "flat": {"shape": "three-dimensional", "raised_atoms": 0, "distances_between_neighbours_ang": [2.28, 2.28, 2.28, 2.28, 2.29], "each_atom's_nearest_in_the_slab_ang": ["H 2.93, O 2.94, H 3.02, H 3.21, H 3.30", "O 2.04, H 2.24", "H 2.19", "O 2.04"], "heights_over_the_clean_slab's_highest_atom_but_H_ang": [2.81, 1.92, 2.96, 1.99], "largest_move_of_a_slab_atom_but_H_ang": 0.15, "bader_charge_e": 0.05, "atoms'_Hirshfeld_moments_muB": [1.5, 1.4, 1.4, 1.4], "moment_of_the_cell_muB": 6.0, "highest_filled_and_lowest_empty_level_on_the_mesh_from_the_vacuum_eV": [-4.11, -3.1], "binding_within_the_cluster_lifted_off_and_frozen_eV": 7.23, "binding_of_that_frozen_cluster_to_the_slab_eV": 2.41, "distance_to_its_periodic_image_ang": 9.3, "atoms_from_its_middle_ang": ["Ni -0.35 -1.11 0.39", "Ni 1.66 -0.51 -0.50", "Ni 0.35 1.04 0.54", "Ni -1.66 0.58 -0.43"], "nearest_slab_atoms_ang": ["O 2.45 -0.55 -2.38", "O -1.97 0.97 -2.41", "H 0.81 1.25 -1.59", "H -1.20 1.56 -2.53", "H 3.19 0.09 -2.39", "O -0.07 -0.97 -2.54", "H 0.29 -1.86 -2.46", "H -2.45 -1.82 -1.54", "H -3.35 2.74 -1.55", "O 0.74 1.47 -2.56", "H -4.47 0.74 -1.55", "H 1.89 -3.44 -1.56", "Al -1.63 -0.60 -3.36", "H -0.55 -3.31 -1.95", "O -2.76 -1.68 -2.44", "O 1.67 -3.15 -2.45", "Al 1.04 -0.01 -3.71", "H -0.79 3.60 -1.58"]}, "heaped": {"shape": "three-dimensional", "raised_atoms": 1, "distances_between_neighbours_ang": [2.24, 2.24, 2.24, 2.26, 2.29, 2.3], "each_atom's_nearest_in_the_slab_ang": ["O 1.97", "H 2.38", "H 3.41", "O 1.97"], "heights_over_the_clean_slab's_highest_atom_but_H_ang": [1.88, 3.02, 3.78, 1.91], "largest_move_of_a_slab_atom_but_H_ang": 0.11, "bader_charge_e": 0.0, "atoms'_Hirshfeld_moments_muB": [0.9, 1.4, 0.8, 0.8], "moment_of_the_cell_muB": 4.0, "highest_filled_and_lowest_empty_level_on_the_mesh_from_the_vacuum_eV": [-3.73, -2.71], "binding_within_the_cluster_lifted_off_and_frozen_eV": 7.54, "binding_of_that_frozen_cluster_to_the_slab_eV": 2.67, "distance_to_its_periodic_image_ang": 10.5, "atoms_from_its_middle_ang": ["Ni 0.13 -1.14 -0.77", "Ni -1.34 0.20 0.37", "Ni 0.75 -0.13 1.13", "Ni 0.46 1.07 -0.74"], "nearest_slab_atoms_ang": ["O 0.57 1.46 -2.66", "O -0.26 -1.19 -2.70", "H -1.84 1.09 -1.78", "H 1.31 2.11 -2.74", "H -1.09 -0.68 -2.80", "H 2.51 -0.41 -1.77", "H -0.97 -3.40 -1.79", "H -0.94 3.15 -1.79", "H -2.64 -1.21 -2.05", "O 1.36 -3.22 -2.66", "O 2.44 -0.59 -2.72", "H 2.12 -2.61 -2.62", "Al 0.95 -0.12 -3.60", "O -2.00 0.93 -2.74", "H 3.64 1.60 -1.80"]}}, "states_in_HSE06+D3(BJ)": {"flat": {"moment_of_the_cell_muB": 6.0, "highest_filled_and_lowest_empty_level_on_the_mesh_from_the_vacuum_eV": [-4.02, -2.54]}, "heaped": {"moment_of_the_cell_muB": 4.0, "highest_filled_and_lowest_empty_level_on_the_mesh_from_the_vacuum_eV": [-3.56, -2.37]}, "clean slab": {"band_edges_from_the_vacuum_on_a_3x3_mesh_through_Gamma_eV": [-6.32, -0.63]}, "D3's_part_of_heaped_less_flat_which_can_jump_with_coordination_eV": 0.11}, "lone_adatom": {"binding_against_the_free_atom_eV": {"r²SCAN+rVV10": 1.32, "PBEsol": 1.49, "rev-vdW-DF2": 1.31, "HSE06+D3(BJ)": 1.1}, "in_r²SCAN+rVV10": {"each_atom's_nearest_in_the_slab_ang": ["H 2.01, O 2.07, O 2.12"], "heights_over_the_clean_slab's_highest_atom_but_H_ang": [1.65], "largest_move_of_a_slab_atom_but_H_ang": 0.16, "bader_charge_e": 0.04, "atoms'_Hirshfeld_moments_muB": [1.8], "moment_of_the_cell_muB": 2.0, "highest_filled_and_lowest_empty_level_on_the_mesh_from_the_vacuum_eV": [-3.5, -1.85]}}, "free_atom's_unpaired_electrons": {"r²SCAN+rVV10": 2.0, "PBEsol": 2.0, "rev-vdW-DF2": 2.0, "HSE06+D3(BJ)": 2.0}, "bulk_metal_cohesive_energy_eV": {"r²SCAN+rVV10": 4.85, "PBEsol": 5.46, "rev-vdW-DF2": 4.88}, "clean_slab_in_r²SCAN+rVV10": {"band_edges_from_the_vacuum_on_a_3x3_mesh_through_Gamma_eV": [-5.57, -0.57]}, "other_runs": "Those of the lone adatom, the clean slab and the other references are in this pair's record of two atoms, and each smaller cluster's in its own.", "notes_on_the_results": {"doubts": ["Under the lone adatom, a slab atom over 4.5 Å away moved by 1.6 Å, so its energy may include a change of the surface itself.", "Under the flat cluster, a slab atom over 4.5 Å away moved by 0.9 Å, so its energy may include a change of the surface itself.", "The lone adatom is only metastable. A separate search found one that stretches or opens a bond of the surface, and is more strongly bound by 1.22 eV in r²SCAN+rVV10 (48% of its binding), 0.75 eV in PBEsol (34% of its binding) and 0.66 eV in rev-vdW-DF2 (34% of its binding).", "The program questioned the state or energy of the heaped cluster in HSE06+D3(BJ) (dispersion_reference_change) and the free atom in rev-vdW-DF2 (unconfirmed_state)."]}, "run_times": ["relaxations with a learned potential, and not DFT, 4 runs (158 atoms): 2 to 21 s each on one shared H100.", "search for a cluster's structures on the learned potential PET-MAD-S v1.6.0 (158 atoms): 952 s on 8 vCPUs (AMD EPYC).", "search for a cluster's structures on the learned potential PET-OMat-S v1.0.0 (158 atoms): 1,300 s on 8 vCPUs (Intel Xeon).", "r²SCAN+rVV10 points of a first look at a cluster, in the DFT code, 9 runs (158 atoms): 104 to 729 s each on 8 vCPUs (AMD EPYC, AMD EPYC 9755, Intel Xeon).", "r²SCAN+rVV10 points of a first look at a cluster (first steps chosen on PET-OMat-S v1.0.0, corrected to them), in the DFT code, 7 runs (158 atoms): 177 to 683 s each on 8 vCPUs (AMD EPYC, Intel Xeon).", "r²SCAN+rVV10 points of a first look at a cluster (first steps chosen on PET-MAD-S v1.6.0, corrected to them), in the DFT code, 2 runs (158 atoms): 158 to 434 s each on 8 vCPUs (AMD EPYC, Intel Xeon).", "r²SCAN+rVV10 points that relax a cluster (first steps chosen on PET-OMat-S v1.0.0, corrected to them), in the DFT code, 2 runs (158 atoms): 339 to 466 s each on 8 vCPUs (AMD EPYC).", "r²SCAN+rVV10 points that relax a cluster (first steps chosen on PET-MAD-S v1.6.0, corrected to them), in the DFT code (158 atoms): 529 s on 8 vCPUs (AMD EPYC 9755).", "r²SCAN+rVV10 points that relax a cluster, in the DFT code, 3 runs (158 atoms): 159 to 430 s each on 8 vCPUs (AMD EPYC, AMD EPYC 9755, Intel Xeon).", "r²SCAN+rVV10 points that relax a cluster, with the search for lower states (first steps chosen on PET-OMat-S v1.0.0, corrected to them), in the DFT code (158 atoms): 2,817 s on 16 vCPUs (AMD EPYC 9755).", "r²SCAN+rVV10 points that relax a cluster, with the search for lower states (first steps chosen on PET-MAD-S v1.6.0, corrected to them), in the DFT code (158 atoms): 1,904 s on 16 vCPUs (AMD EPYC).", "search for a cluster's structures at the lone adatom's depth, on the learned potential PET-MAD-S v1.6.0 (158 atoms): 365 s on 16 vCPUs (AMD EPYC).", "search for a cluster's structures at the lone adatom's depth, on the learned potential PET-OMat-S v1.0.0 (158 atoms): 409 s on 16 vCPUs (AMD EPYC).", "r²SCAN+rVV10 points of a first look at a cluster (first steps chosen on PET-MAD-S v1.6.0, corrected to them), in the DFT code, 5 runs (158 atoms): 25 to 43 s each on one H100.", "r²SCAN+rVV10 points of a first look at a cluster (first steps chosen on PET-OMat-S v1.0.0, corrected to them), in the DFT code, 4 runs (158 atoms): 33 to 48 s each on one H100.", "r²SCAN+rVV10 points that relax a cluster (first steps chosen on PET-MAD-S v1.6.0, corrected to them), in the DFT code, 2 runs (158 atoms): 55 to 60 s each on one H100.", "PBEsol points that relax a cluster, with the search for lower states (first steps chosen on PET-OMat-S v1.0.0, corrected to them), in the DFT code (158 atoms): 1,475 s on 16 vCPUs (Intel Xeon 6975P-C).", "rev-vdW-DF2 points that relax a cluster, with the search for lower states (first steps chosen on PET-OMat-S v1.0.0, corrected to them), in the DFT code (158 atoms): 1,913 s on 16 vCPUs (Intel Xeon 6975P-C).", "HSE06+D3(BJ) single point of a cluster on its slab, with the search for lower states, in the DFT code, 2 runs (158 atoms): 7,598 to 11,840 s each on 32 vCPUs (AMD EPYC 9755, Intel Xeon).", "r²SCAN+rVV10 single points of a cluster lifted off its slab, with the search for lower states, in the DFT code, 2 runs (4 atoms): 615 to 733 s each on 8 vCPUs (AMD EPYC 9755).", "PBEsol points that relax a cluster, with the search for lower states (first steps chosen on PET-MAD-S v1.6.0, corrected to them), in the DFT code (158 atoms): 573 s on 16 vCPUs (AMD EPYC).", "rev-vdW-DF2 points that relax a cluster, with the search for lower states (first steps chosen on PET-MAD-S v1.6.0, corrected to them), in the DFT code (158 atoms): 670 s on 16 vCPUs (Intel Xeon)."]}